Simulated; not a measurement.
{"series": "Adsorption of the hydrides of Si, P, S and Cl on Ge(110), with one H on each top Ge atom", "what_changes": "the element", "about": "These values are gathered from the members' own records, and the series may have further members that aren't given here. A pair of members is compared in the methods that have both. The methods disagree on it if two put it in opposite orders, each by more than any stated margin, and it's otherwise too close to tell if one is within that margin. Signs are counted likewise. A percentage is null where the mean size is within the margin. Agreement between methods doesn't show that they're right.", "quantities": [{"quantity": "adsorption energy, in eV", "methods_and_checks": ["Plane-wave PAW DFT, with one adsorbate in a periodic slab's cell. A learned potential proposed the poses, r²SCAN+rVV10 relaxed the best, and the other functionals took its lowest structure, which they relaxed again on metals and left as it was elsewhere, so another form may be lower in them. Each value is for the lowest structure found in which the adsorbate stays whole, counted from the clean slab and the free adsorbate, and is negative for binding. A member that reacted in every start, or in effect in its lowest structure, is missing. Reactions weren't searched for and no barrier was calculated, so a member with no remark on a lower product may be only metastable too. Members can also differ in their cell, as each one's coverage shows, and unlike surfaces in their slab's thickness and in how fully they're ended."], "members": [{"member": "SiH4", "note": "0.7 per nm²; no bond to the surface; its class is unchecked against measurements", "r²SCAN+rVV10": -0.15, "rev-vdW-DF2": -0.15, "RPBE-D3": -0.15, "HSE06-D3": -0.22, "ωB97M-V": -0.19}, {"member": "PH3", "note": "0.7 per nm²; no bond to the surface; its class is unchecked against measurements", "r²SCAN+rVV10": -0.15, "rev-vdW-DF2": -0.15, "RPBE-D3": -0.16, "HSE06-D3": -0.22, "ωB97M-V": -0.18}, {"member": "H2S", "note": "0.7 per nm²; no bond to the surface; its class is unchecked against measurements", "r²SCAN+rVV10": -0.15, "rev-vdW-DF2": -0.15, "RPBE-D3": -0.17, "HSE06-D3": -0.2, "ωB97M-V": -0.17}, {"member": "HCl", "note": "0.7 per nm²; no bond to the surface; its class is unchecked against measurements", "r²SCAN+rVV10": -0.15, "rev-vdW-DF2": -0.15, "RPBE-D3": -0.16, "HSE06-D3": -0.18, "ωB97M-V": -0.14}], "agreement": {"margin": 0.05, "all methods": {"on_each_member's_sign": {"agree": 4, "disagree": 0}, "on_each_pair's_order": {"agree": 0, "disagree": 0, "too_close_to_tell": 6}}, "rev-vdW-DF2 against r²SCAN+rVV10": {"on_each_member's_sign": {"agree": 4, "disagree": 0}, "on_each_pair's_order": {"agree": 0, "disagree": 0, "too_close_to_tell": 6}, "mean_difference": 0.0, "mean_absolute_difference_as_percent_of_the_mean_size": 0.0, "mean_absolute_difference_in_changes_between_members_as_percent_of_their_mean_size": null}, "RPBE-D3 against r²SCAN+rVV10": {"on_each_member's_sign": {"agree": 4, "disagree": 0}, "on_each_pair's_order": {"agree": 0, "disagree": 0, "too_close_to_tell": 6}, "mean_difference": -0.01, "mean_absolute_difference_as_percent_of_the_mean_size": 6.7, "mean_absolute_difference_in_changes_between_members_as_percent_of_their_mean_size": null}, "HSE06-D3 against r²SCAN+rVV10": {"on_each_member's_sign": {"agree": 4, "disagree": 0}, "on_each_pair's_order": {"agree": 0, "disagree": 0, "too_close_to_tell": 6}, "mean_difference": -0.055, "mean_absolute_difference_as_percent_of_the_mean_size": 36.7, "mean_absolute_difference_in_changes_between_members_as_percent_of_their_mean_size": null}, "ωB97M-V against r²SCAN+rVV10": {"on_each_member's_sign": {"agree": 4, "disagree": 0}, "on_each_pair's_order": {"agree": 0, "disagree": 0, "too_close_to_tell": 6}, "mean_difference": -0.02, "mean_absolute_difference_as_percent_of_the_mean_size": 16.7, "mean_absolute_difference_in_changes_between_members_as_percent_of_their_mean_size": null}}}]}